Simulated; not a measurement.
{"material": "P6₃/mmc InSe(0001) on P4/nmm SrHBr(001)", "family": "junctions of semiconductors and insulators", "design": {"substrate": "SrHBr", "film": "InSe", "fit": 1}, "method": "One abrupt interface between two stoichiometric slabs in vacuum, at 0 K, with the film strained to the substrate. Indices are on the axes of each space group's standard setting. Each crystal was relaxed beforehand in r²SCAN+rVV10 in VASP. The learned potential PET-MAD ranked its faces and endings, and with D3 chose the arrangement, and but for magnetic metals and some other magnets set the film's thinning and inner displacements and each slab's far face, which DFT holds as they are. r²SCAN+rVV10 in our DFT code (PAW, 480 eV, dipole correction) relaxed up to 6 Å on each side of the interface, and the same atoms of each slab alone, for up to three pairs of endings. The values are those of the pair with the highest work of separation less the cost of its two cuts, which is the potential's less what the bare slabs gain in DFT. Band edges are those of the unstrained bulk crystals in HSE06, plus any spin–orbit shift from r²SCAN in VASP, lined up by the atoms' potentials in each slab's middle, and followed to the interface along any field there.", "check_against_measurements": {"summary": "The valence offsets were compared with published measurements on 103 pairs, whatever face was measured, and the conduction offsets on 40, many of them derived from measured gaps. They were 0.91 and 0.93 eV off (root mean square). Half of the valence offsets were within 0.38 eV, but 19 missed by over 1 eV, and the worst by 3.9 eV. Sorted afterwards, those with a face that is said to be made neutral by a partly filled plane, or with a warning of a field, did no better than predicting no change, and those with a gap of over 6 eV were about 1.2 eV off. The work and the dipole are unchecked. About a fifth of the library was added after this comparison: most of its magnets, ordered alloys and semimetals, every crystal of over 24 atoms, and those with Pr, Nd or a noble gas.", "properties": {"valence offset": {"bar": "missed, with a mean error in a change of 0.92 eV, against a bar of 0.35 and 1.76 for predicting no change", "least_change_taken_as_resolved": "0.95 eV"}, "conduction offset": {"bar": "missed, with a mean error in a change of 0.70 eV, against a bar of 0.35 and 1.42 for predicting no change", "least_change_taken_as_resolved": "0.95 eV"}}}, "warnings": ["Nothing tests how far the two crystals would react in time, or whether this interface could be grown. Other faces, endings or oxygen contents can give very different values."], "substrate": {"formula": "SrHBr", "space_group": "P4/nmm", "lattice_lengths_A": [4.213, 4.213, 7.243], "face": "(001)", "cells_in_the_ending": 1, "outer_planes_before_relaxing": "Br, Sr at 1.2 Å, H₂ at 2.5 Å", "on_the_relaxed_bare_face": "each element's outermost atom lies at a depth of 0.0 Å for Br, 1.3 Å for Sr and 2.6 Å for H", "hse06_gap_eV": 4.78, "r2scan_rvv10_gap_without_spin_orbit_coupling_eV": 4.16, "spin_orbit_coupling_included": true, "bare_ionisation_energy_eV": 6.96, "bare_electron_affinity_eV": 2.19}, "film": {"formula": "InSe", "space_group": "P6_3/mmc", "lattice_lengths_A": [4.026, 4.026, 16.911], "face": "(0001)", "cells_in_the_ending": 1, "outer_planes_before_relaxing": "Se, In at 1.3 Å", "on_the_relaxed_bare_face": "each element's outermost atom lies at a depth of 0.0 Å for Se and 1.2 Å for In", "note": "The lattice lengths are the unstrained crystal's, and the bare levels the strained film's.", "hse06_gap_eV": 1.12, "r2scan_rvv10_gap_without_spin_orbit_coupling_eV": 0.81, "spin_orbit_coupling_included": true, "bare_ionisation_energy_eV": 5.72, "bare_electron_affinity_eV": 4.6}, "fit": "6 cells of InSe(0001) on 5 of SrHBr(001), with [11-20] along [100], in 88.8 Å² and 162 atoms; the film is strained by +4.7% and +0.7% in the plane and −1.7% along its normal", "values": {"valence_offset_eV": 1.23, "conduction_offset_eV": -2.43, "work_of_separation_J_per_m2": 0.17, "shortest_distance_across_A": 3.6, "interface_dipole_eV": -0.02, "alignment": "straddling (type I), with the lower conduction edge in InSe and the higher valence edge in InSe"}, "standard_errors": {}, "definitions": {"valence_offset_eV": "The film's valence edge less the substrate's.", "conduction_offset_eV": "The film's conduction edge less the substrate's.", "work_of_separation_J_per_m2": "The energy to part the interface into two relaxed slabs, with the film still strained.", "shortest_distance_across_A": "The shortest distance between an atom of the substrate and one of the film.", "interface_dipole_eV": "How far joining raises the film's levels against the substrate's, from where a common vacuum level puts them."}, "search": ["the learned potential PET-MAD, with D3's dispersion, relaxed 32 placings, and has a work of separation of 0.20 J/m² for this one", "SrHBr ends, before relaxing and in one cell of its face, in Br, Sr at 1.2 Å, H₂ at 2.5 Å", "InSe ends, before relaxing and in one cell of its face, in Se, In at 1.3 Å"], "other_endings": [], "bonding": "shortest distance across 3.60 Å (Se–Br, the film's atom first); contacts within 1.17 times their covalent radii and 0.7 Å of both atoms' shortest: none", "structure": {"cell_A": [[4.213, 0.0, 0.0], [0.0, 21.066, 0.0], [0.0, 0.0, 60.48]], "symbols": "Br Sr H H Sr Br Br Sr H H Sr Br Br Sr H H Sr Br Br Sr H H Sr Br Br Sr H H Sr Br Br Sr H H Sr Br Br Sr H H Sr Br Br Sr H H Sr Br Br Sr H H Sr Br Br Sr H H Sr Br Br Sr H H Sr Br Br Sr H H Sr Br Br Sr H H Sr Br Br Sr H H Sr Br Br Sr H H Sr Br Se In In Se Se In In Se Se In In Se Se In In Se Se In In Se Se In In Se Se In In Se Se In In Se Se In In Se Se In In Se Se In In Se Se In In Se Se In In Se Se In In Se Se In In Se Se In In Se Se In In Se Se In In Se", "substrate_atoms": 90, "positions_from_the_learned_potential_A": [[2.11, 0.0, 7.88], [0.0, 2.11, 9.16], [0.0, 0.0, 10.5], [2.1, 2.11, 10.49], [2.1, 0.0, 11.84], [0.0, 2.11, 13.02], [2.11, 0.0, 15.22], [0.0, 2.11, 16.38], [0.0, 0.0, 17.74], [2.11, 2.11, 17.74], [2.11, 0.0, 19.1], [0.0, 2.11, 20.26], [2.11, 0.0, 22.46], [0.0, 2.1, 23.66], [0.0, 21.04, 24.97], [2.12, 2.1, 24.97], [2.11, 21.04, 26.33], [0.04, 2.07, 27.45], [2.11, 4.22, 7.88], [0.0, 6.32, 9.16], [0.0, 4.22, 10.5], [2.1, 6.32, 10.49], [2.1, 4.22, 11.84], [0.0, 6.32, 13.02], [2.11, 4.21, 15.22], [0.0, 6.32, 16.38], [0.0, 4.21, 17.74], [2.11, 6.32, 17.74], [2.11, 4.21, 19.1], [0.0, 6.32, 20.26], [2.11, 4.21, 22.46], [4.21, 6.32, 23.65], [4.21, 4.21, 24.97], [2.09, 6.32, 24.96], [2.1, 4.21, 26.32], [4.16, 6.32, 27.47], [2.11, 8.43, 7.88], [0.0, 10.53, 9.16], [0.0, 8.43, 10.5], [2.1, 10.53, 10.49], [2.1, 8.43, 11.84], [0.0, 10.53, 13.02], [2.11, 8.43, 15.22], [0.0, 10.53, 16.38], [0.0, 8.43, 17.74], [2.11, 10.53, 17.74], [2.11, 8.43, 19.1], [0.0, 10.53, 20.26], [2.11, 8.43, 22.46], [0.01, 10.55, 23.67], [4.21, 8.43, 24.97], [2.12, 10.54, 24.97], [2.1, 8.43, 26.32], [0.04, 10.56, 27.44], [2.11, 12.64, 7.88], [0.0, 14.75, 9.16], [0.0, 12.64, 10.5], [2.1, 14.75, 10.49], [2.1, 12.64, 11.84], [0.0, 14.75, 13.02], [2.11, 12.64, 15.22], [0.0, 14.75, 16.38], [0.0, 12.64, 17.74], [2.11, 14.75, 17.74], [2.11, 12.64, 19.1], [0.0, 14.75, 20.26], [2.11, 12.64, 22.46], [4.21, 14.75, 23.65], [0.0, 12.66, 24.97], [2.1, 14.76, 24.97], [2.11, 12.67, 26.33], [4.19, 14.76, 27.5], [2.11, 16.86, 7.88], [0.0, 18.96, 9.16], [0.0, 16.86, 10.5], [2.1, 18.96, 10.49], [2.1, 16.86, 11.84], [0.0, 18.96, 13.02], [2.11, 16.85, 15.22], [0.0, 18.96, 16.38], [0.0, 16.85, 17.74], [2.11, 18.96, 17.74], [2.11, 16.85, 19.1], [0.0, 18.96, 20.26], [2.11, 16.85, 22.46], [4.21, 18.95, 23.66], [4.21, 16.85, 24.97], [2.1, 18.95, 24.97], [2.11, 16.85, 26.34], [4.2, 18.94, 27.5], [1.26, 13.33, 52.6], [3.37, 14.47, 51.39], [3.36, 14.47, 48.59], [1.26, 13.33, 47.39], [3.37, 14.46, 44.29], [1.26, 13.32, 43.09], [1.27, 13.31, 40.29], [3.37, 14.45, 39.08], [1.25, 13.33, 35.98], [3.36, 14.46, 34.76], [3.39, 14.44, 31.94], [1.29, 13.27, 30.72], [3.37, 9.82, 52.6], [1.26, 10.95, 51.39], [1.25, 10.96, 48.59], [3.36, 9.82, 47.39], [1.26, 10.95, 44.29], [3.37, 9.81, 43.09], [3.37, 9.8, 40.29], [1.27, 10.94, 39.08], [3.36, 9.82, 35.98], [1.25, 10.95, 34.78], [1.23, 10.92, 31.99], [3.33, 9.76, 30.79], [1.26, 6.31, 52.6], [3.37, 7.44, 51.39], [3.36, 7.45, 48.59], [1.26, 6.3, 47.39], [3.37, 7.44, 44.29], [1.26, 6.3, 43.09], [1.27, 6.29, 40.29], [3.37, 7.43, 39.08], [1.25, 6.3, 35.98], [3.36, 7.44, 34.79], [3.4, 7.41, 32.02], [1.3, 6.31, 30.78], [3.37, 2.79, 52.6], [1.26, 3.93, 51.39], [1.25, 3.93, 48.59], [3.36, 2.79, 47.39], [1.26, 3.93, 44.29], [3.37, 2.79, 43.09], [3.37, 2.78, 40.29], [1.27, 3.92, 39.08], [3.36, 2.79, 35.98], [1.25, 3.94, 34.8], [1.23, 3.96, 32.02], [3.33, 2.84, 30.81], [1.26, 20.35, 52.6], [3.37, 0.42, 51.39], [3.36, 0.42, 48.59], [1.26, 20.35, 47.39], [3.37, 0.42, 44.29], [1.26, 20.34, 43.09], [1.27, 20.33, 40.29], [3.37, 0.4, 39.08], [1.25, 20.35, 35.98], [3.36, 0.42, 34.77], [3.39, 0.44, 31.97], [1.29, 20.38, 30.72], [3.37, 16.84, 52.6], [1.26, 17.98, 51.39], [1.25, 17.98, 48.59], [3.36, 16.84, 47.39], [1.26, 17.97, 44.29], [3.37, 16.83, 43.09], [3.37, 16.82, 40.29], [1.27, 17.96, 39.08], [3.36, 16.84, 35.98], [1.25, 17.98, 34.76], [1.24, 17.99, 31.94], [3.33, 16.83, 30.72]], "relaxed_positions_A": [[2.11, 0.0, 7.88], [0.0, 2.11, 9.16], [0.0, 0.0, 10.5], [2.1, 2.11, 10.49], [2.1, 0.0, 11.84], [0.0, 2.11, 13.02], [2.11, 0.0, 15.22], [0.0, 2.11, 16.38], [0.0, 0.0, 17.74], [2.11, 2.11, 17.74], [2.11, 0.0, 19.1], [0.0, 2.11, 20.26], [2.11, 0.0, 22.46], [0.01, 2.1, 23.62], [0.0, 21.05, 24.95], [2.12, 2.1, 24.95], [2.11, 21.05, 26.3], [0.05, 2.08, 27.48], [2.11, 4.22, 7.88], [0.0, 6.32, 9.16], [0.0, 4.22, 10.5], [2.1, 6.32, 10.49], [2.1, 4.22, 11.84], [0.0, 6.32, 13.02], [2.11, 4.21, 15.22], [0.0, 6.32, 16.38], [0.0, 4.21, 17.74], [2.11, 6.32, 17.74], [2.11, 4.21, 19.1], [0.0, 6.32, 20.26], [2.11, 4.21, 22.46], [4.21, 6.32, 23.61], [4.21, 4.21, 24.95], [2.09, 6.32, 24.95], [2.1, 4.21, 26.28], [4.15, 6.32, 27.5], [2.11, 8.43, 7.88], [0.0, 10.53, 9.16], [0.0, 8.43, 10.5], [2.1, 10.53, 10.49], [2.1, 8.43, 11.84], [0.0, 10.53, 13.02], [2.11, 8.43, 15.22], [0.0, 10.53, 16.38], [0.0, 8.43, 17.74], [2.11, 10.53, 17.74], [2.11, 8.43, 19.1], [0.0, 10.53, 20.26], [2.11, 8.43, 22.46], [0.01, 10.54, 23.62], [4.21, 8.43, 24.95], [2.12, 10.54, 24.95], [2.1, 8.43, 26.28], [0.05, 10.56, 27.48], [2.11, 12.64, 7.88], [0.0, 14.75, 9.16], [0.0, 12.64, 10.5], [2.1, 14.75, 10.49], [2.1, 12.64, 11.84], [0.0, 14.75, 13.02], [2.11, 12.64, 15.22], [0.0, 14.75, 16.38], [0.0, 12.64, 17.74], [2.11, 14.75, 17.74], [2.11, 12.64, 19.1], [0.0, 14.75, 20.26], [2.11, 12.64, 22.46], [4.21, 14.75, 23.61], [0.0, 12.66, 24.95], [2.1, 14.76, 24.96], [2.11, 12.66, 26.3], [4.19, 14.76, 27.54], [2.11, 16.86, 7.88], [0.0, 18.96, 9.16], [0.0, 16.86, 10.5], [2.1, 18.96, 10.49], [2.1, 16.86, 11.84], [0.0, 18.96, 13.02], [2.11, 16.85, 15.22], [0.0, 18.96, 16.38], [0.0, 16.85, 17.74], [2.11, 18.96, 17.74], [2.11, 16.85, 19.1], [0.0, 18.96, 20.26], [2.11, 16.85, 22.46], [4.21, 18.95, 23.61], [4.21, 16.85, 24.96], [2.1, 18.95, 24.96], [2.1, 16.85, 26.31], [4.19, 18.95, 27.55], [1.27, 13.32, 52.65], [3.38, 14.46, 51.44], [3.37, 14.46, 48.65], [1.26, 13.32, 47.44], [3.37, 14.46, 44.35], [1.27, 13.32, 43.14], [1.27, 13.3, 40.34], [3.38, 14.44, 39.14], [1.26, 13.32, 36.03], [3.37, 14.46, 34.81], [3.38, 14.45, 32.0], [1.28, 13.29, 30.81], [3.37, 9.81, 52.65], [1.27, 10.95, 51.44], [1.26, 10.95, 48.65], [3.37, 9.81, 47.44], [1.27, 10.95, 44.35], [3.37, 9.81, 43.14], [3.38, 9.79, 40.34], [1.27, 10.93, 39.14], [3.36, 9.81, 36.03], [1.25, 10.95, 34.83], [1.23, 10.93, 32.05], [3.33, 9.78, 30.87], [1.27, 6.3, 52.65], [3.38, 7.44, 51.44], [3.37, 7.44, 48.65], [1.26, 6.3, 47.44], [3.37, 7.44, 44.35], [1.27, 6.3, 43.14], [1.27, 6.28, 40.34], [3.38, 7.42, 39.14], [1.26, 6.3, 36.03], [3.37, 7.44, 34.85], [3.39, 7.42, 32.07], [1.29, 6.3, 30.87], [3.37, 2.79, 52.65], [1.27, 3.93, 51.44], [1.26, 3.93, 48.65], [3.37, 2.79, 47.44], [1.27, 3.93, 44.35], [3.37, 2.79, 43.14], [3.38, 2.77, 40.34], [1.27, 3.91, 39.14], [3.36, 2.79, 36.03], [1.25, 3.93, 34.85], [1.23, 3.94, 32.08], [3.33, 2.83, 30.87], [1.27, 20.35, 52.65], [3.38, 0.42, 51.44], [3.37, 0.42, 48.65], [1.26, 20.34, 47.44], [3.37, 0.41, 44.35], [1.27, 20.34, 43.14], [1.27, 20.33, 40.34], [3.38, 0.4, 39.14], [1.26, 20.34, 36.03], [3.37, 0.42, 34.83], [3.38, 0.44, 32.03], [1.28, 20.38, 30.81], [3.37, 16.83, 52.65], [1.27, 17.97, 51.44], [1.26, 17.97, 48.65], [3.37, 16.83, 47.44], [1.27, 17.97, 44.35], [3.37, 16.83, 43.14], [3.38, 16.82, 40.34], [1.27, 17.96, 39.14], [3.36, 16.83, 36.03], [1.25, 17.97, 34.82], [1.25, 17.99, 32.01], [3.34, 16.83, 30.8]], "largest_force_eV_per_A": 0.027}, "run_times": ["structure search with the learned potential PET-MAD and D3 (162 atoms): 145 s on 16 vCPUs (Intel Xeon).", "r²SCAN+rVV10 potentials and edges of a bulk crystal in our DFT code, 2 runs (6 to 8 atoms): 4 to 8 s each on 16 vCPUs (AMD EPYC, Intel Xeon).", "HSE06 band edges of a bulk crystal in our DFT code, 2 runs (6 to 8 atoms): 7 to 14 s each on 16 vCPUs (AMD EPYC, Intel Xeon).", "r²SCAN+rVV10 relaxation of a slab in our DFT code, 3 runs (72 to 162 atoms): 71 to 581 s each on 16 vCPUs (AMD EPYC, Intel Xeon).", "r²SCAN+rVV10 single point of a slab in our DFT code, 3 runs (72 to 162 atoms): 91 to 285 s each on 16 vCPUs (AMD EPYC, Intel Xeon)."]}